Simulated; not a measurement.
{"series": "Grain boundaries in TiN (rock salt): the misorientation of the (113) twin, on other planes through [1-10]", "what_changes": "the plane's inclination to (113)", "about": "These values are gathered from the members' own records, and the series may have further members that aren't given here. A pair of members is compared in the methods that have both. The methods disagree on it if two put it in opposite orders, each by more than any stated margin, and it's otherwise too close to tell if one is within that margin. Signs are counted likewise. A percentage is null where the mean size is within the margin. Agreement between methods doesn't show that they're right.", "quantities": [{"quantity": "the boundary's energy, in J/m²", "methods_and_checks": [{"for": ["0°, Σ11 (113)[1-10] symmetric tilt boundary", "54.7°, Σ11 (441)/(-2-25)[1-10] asymmetric tilt boundary", "70.5°, Σ11 (77-1)/(-5-57)[1-10] asymmetric tilt boundary"], "about": "DFT at 0 K in the DFT code, on the lowest form that a search with potentials found, but for any that was set aside. r²SCAN relaxed it, and PBEsol and RPBE are single points, scaled to their own bulk volumes. The boundary has the crystal's own composition. The parted faces keep the boundary's repeat, or a small multiple of it, with no larger reconstruction, and may keep part of the boundary. A larger repeat or a further search may find a weaker cut. Our energies of conducting compounds' boundaries have no lab check, as we found no usable measurement."}, {"for": ["90.0°, Σ11 (332)[1-10] symmetric tilt boundary"], "about": "DFT at 0 K in the DFT code, on the lowest form that a search with potentials found, but for any that was set aside. r²SCAN relaxed it, and PBEsol and RPBE are single points, scaled to their own bulk volumes. The boundary has the crystal's own composition. The parted faces keep the boundary's repeat, with no larger reconstruction, and may keep part of the boundary. A larger repeat or a further search may find a weaker cut. Our energies of conducting compounds' boundaries have no lab check, as we found no usable measurement."}], "members": [{"member": "0°, Σ11 (113)[1-10] symmetric tilt boundary", "r²SCAN": 2.696, "PBEsol": 2.869, "RPBE": 2.146}, {"member": "54.7°, Σ11 (441)/(-2-25)[1-10] asymmetric tilt boundary", "r²SCAN": 2.513, "PBEsol": 2.693, "RPBE": 2.152}, {"member": "70.5°, Σ11 (77-1)/(-5-57)[1-10] asymmetric tilt boundary", "r²SCAN": 2.447, "PBEsol": 2.53, "RPBE": 2.111}, {"member": "90.0°, Σ11 (332)[1-10] symmetric tilt boundary", "r²SCAN": 2.305, "PBEsol": 2.376, "RPBE": 1.964}], "agreement": {"margin": 0.02, "all methods": {"on_each_member's_sign": {"agree": 4, "disagree": 0}, "on_each_pair's_order": {"agree": 5, "disagree": 0, "too_close_to_tell": 1}}, "PBEsol against r²SCAN": {"on_each_member's_sign": {"agree": 4, "disagree": 0}, "on_each_pair's_order": {"agree": 6, "disagree": 0}, "mean_difference": 0.127, "mean_absolute_difference_as_percent_of_the_mean_size": 5.1, "mean_absolute_difference_in_changes_between_members_as_percent_of_their_mean_size": 33.7}, "RPBE against r²SCAN": {"on_each_member's_sign": {"agree": 4, "disagree": 0}, "on_each_pair's_order": {"agree": 5, "disagree": 0, "too_close_to_tell": 1}, "mean_difference": -0.397, "mean_absolute_difference_as_percent_of_the_mean_size": 15.9, "mean_absolute_difference_in_changes_between_members_as_percent_of_their_mean_size": 53.4}}}, {"quantity": "the work of separation, in J/m²", "methods_and_checks": [{"for": ["0°, Σ11 (113)[1-10] symmetric tilt boundary", "54.7°, Σ11 (441)/(-2-25)[1-10] asymmetric tilt boundary", "70.5°, Σ11 (77-1)/(-5-57)[1-10] asymmetric tilt boundary"], "about": "DFT at 0 K in the DFT code, on the lowest form that a search with potentials found, but for any that was set aside. r²SCAN relaxed it, and PBEsol and RPBE are single points, scaled to their own bulk volumes. The boundary has the crystal's own composition. The parted faces keep the boundary's repeat, or a small multiple of it, with no larger reconstruction, and may keep part of the boundary. A larger repeat or a further search may find a weaker cut. Our energies of conducting compounds' boundaries have no lab check, as we found no usable measurement."}, {"for": ["90.0°, Σ11 (332)[1-10] symmetric tilt boundary"], "about": "DFT at 0 K in the DFT code, on the lowest form that a search with potentials found, but for any that was set aside. r²SCAN relaxed it, and PBEsol and RPBE are single points, scaled to their own bulk volumes. The boundary has the crystal's own composition. The parted faces keep the boundary's repeat, with no larger reconstruction, and may keep part of the boundary. A larger repeat or a further search may find a weaker cut. Our energies of conducting compounds' boundaries have no lab check, as we found no usable measurement."}], "members": [{"member": "0°, Σ11 (113)[1-10] symmetric tilt boundary", "r²SCAN": 2.17, "PBEsol": 2.19, "RPBE": 1.59}, {"member": "54.7°, Σ11 (441)/(-2-25)[1-10] asymmetric tilt boundary", "r²SCAN": 3.15, "PBEsol": 3.26, "RPBE": 2.37}, {"member": "70.5°, Σ11 (77-1)/(-5-57)[1-10] asymmetric tilt boundary", "r²SCAN": 3.47, "PBEsol": 3.69, "RPBE": 2.58}, {"member": "90.0°, Σ11 (332)[1-10] symmetric tilt boundary", "r²SCAN": 3.48, "PBEsol": 3.74, "RPBE": 2.62}], "agreement": {"margin": 0.04, "all methods": {"on_each_member's_sign": {"agree": 4, "disagree": 0}, "on_each_pair's_order": {"agree": 5, "disagree": 0, "too_close_to_tell": 1}}, "PBEsol against r²SCAN": {"on_each_member's_sign": {"agree": 4, "disagree": 0}, "on_each_pair's_order": {"agree": 5, "disagree": 0, "too_close_to_tell": 1}, "mean_difference": 0.152, "mean_absolute_difference_as_percent_of_the_mean_size": 5.0, "mean_absolute_difference_in_changes_between_members_as_percent_of_their_mean_size": 19.5}, "RPBE against r²SCAN": {"on_each_member's_sign": {"agree": 4, "disagree": 0}, "on_each_pair's_order": {"agree": 5, "disagree": 0, "too_close_to_tell": 1}, "mean_difference": -0.777, "mean_absolute_difference_as_percent_of_the_mean_size": 25.3, "mean_absolute_difference_in_changes_between_members_as_percent_of_their_mean_size": 23.8}}}, {"quantity": "the excess volume, in Å³/Å²", "methods_and_checks": [{"for": ["0°, Σ11 (113)[1-10] symmetric tilt boundary", "54.7°, Σ11 (441)/(-2-25)[1-10] asymmetric tilt boundary", "70.5°, Σ11 (77-1)/(-5-57)[1-10] asymmetric tilt boundary"], "about": "DFT at 0 K in the DFT code, on the lowest form that a search with potentials found, but for any that was set aside. r²SCAN relaxed it, and PBEsol and RPBE are single points, scaled to their own bulk volumes. The boundary has the crystal's own composition. The parted faces keep the boundary's repeat, or a small multiple of it, with no larger reconstruction, and may keep part of the boundary. A larger repeat or a further search may find a weaker cut. Our energies of conducting compounds' boundaries have no lab check, as we found no usable measurement."}, {"for": ["90.0°, Σ11 (332)[1-10] symmetric tilt boundary"], "about": "DFT at 0 K in the DFT code, on the lowest form that a search with potentials found, but for any that was set aside. r²SCAN relaxed it, and PBEsol and RPBE are single points, scaled to their own bulk volumes. The boundary has the crystal's own composition. The parted faces keep the boundary's repeat, with no larger reconstruction, and may keep part of the boundary. A larger repeat or a further search may find a weaker cut. Our energies of conducting compounds' boundaries have no lab check, as we found no usable measurement."}], "members": [{"member": "0°, Σ11 (113)[1-10] symmetric tilt boundary", "r²SCAN": 1.03}, {"member": "54.7°, Σ11 (441)/(-2-25)[1-10] asymmetric tilt boundary", "r²SCAN": 0.57}, {"member": "70.5°, Σ11 (77-1)/(-5-57)[1-10] asymmetric tilt boundary", "r²SCAN": 0.51}, {"member": "90.0°, Σ11 (332)[1-10] symmetric tilt boundary", "r²SCAN": 0.46}]}]}